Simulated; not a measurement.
{"material": "F-43m CdTe(110) on P4/nmm SnO(001)", "family": "junctions of semiconductors and insulators", "design": {"substrate": "SnO", "film": "CdTe", "fit": 1}, "method": "One abrupt interface between two stoichiometric slabs in vacuum, at 0 K, with the film strained to the substrate. Indices are on the axes of each space group's standard setting. Each crystal was relaxed beforehand in r²SCAN+rVV10 in VASP. The learned potential PET-MAD ranked its faces and endings, and with D3 chose the arrangement, and but for magnetic metals and some other magnets set the film's thinning and inner displacements and each slab's far face, which DFT holds as they are. r²SCAN+rVV10 in our DFT code (PAW, 480 eV, dipole correction) relaxed up to 6 Å on each side of the interface, and the same atoms of each slab alone, for up to three pairs of endings. The values are those of the pair with the highest work of separation less the cost of its two cuts, which is the potential's less what the bare slabs gain in DFT. Band edges are those of the unstrained bulk crystals in HSE06, plus any spin–orbit shift from r²SCAN in VASP, lined up by the atoms' potentials in each slab's middle, and followed to the interface along any field there.", "check_against_measurements": {"summary": "The valence offsets were compared with published measurements on 103 pairs, whatever face was measured, and the conduction offsets on 40, many of them derived from measured gaps. They were 0.91 and 0.93 eV off (root mean square). Half of the valence offsets were within 0.38 eV, but 19 missed by over 1 eV, and the worst by 3.9 eV. Sorted afterwards, those with a face that is said to be made neutral by a partly filled plane, or with a warning of a field, did no better than predicting no change, and those with a gap of over 6 eV were about 1.2 eV off. The work and the dipole are unchecked. About a fifth of the library was added after this comparison: most of its magnets, ordered alloys and semimetals, every crystal of over 24 atoms, and those with Pr, Nd or a noble gas.", "properties": {"valence offset": {"bar": "missed, with a mean error in a change of 0.92 eV, against a bar of 0.35 and 1.76 for predicting no change", "least_change_taken_as_resolved": "0.95 eV"}, "conduction offset": {"bar": "missed, with a mean error in a change of 0.70 eV, against a bar of 0.35 and 1.42 for predicting no change", "least_change_taken_as_resolved": "0.95 eV"}}}, "known_limit": "Our DFT code often warns that a k-mesh, which is shifted off Γ, lacks the crystal's symmetry. For 107 bulk crystals with that warning, the HSE06 gaps were within 0.1 eV of VASP's. Its effect on the slabs is untested.", "warnings": ["Nothing tests how far the two crystals would react in time, or whether this interface could be grown. Other faces, endings or oxygen contents can give very different values."], "caution": "Some of these results are doubtful; see the notes after them.", "substrate": {"formula": "SnO", "space_group": "P4/nmm", "lattice_lengths_A": [3.797, 3.797, 4.771], "face": "(001)", "cells_in_the_ending": 1, "outer_planes_before_relaxing": "Sn, O₂ at 1.2 Å, Sn at 2.3 Å", "on_the_relaxed_bare_face": "each element's outermost atom lies at a depth of 0.0 Å for Sn and 1.2 Å for O", "hse06_gap_eV": 0.24, "r2scan_rvv10_gap_without_spin_orbit_coupling_eV": -0.01, "spin_orbit_coupling_included": true, "bare_ionisation_energy_eV": 4.37, "bare_electron_affinity_eV": 4.13}, "film": {"formula": "CdTe", "space_group": "F-43m", "lattice_lengths_A": [6.527, 6.527, 6.527], "face": "(110)", "cells_in_the_ending": 1, "outer_planes_before_relaxing": "CdTe, CdTe at 2.3 Å", "on_the_relaxed_bare_face": "each element's outermost atom lies at a depth of 0.0 Å for Te and 0.8 Å for Cd", "note": "The lattice lengths are the unstrained crystal's, and the bare levels the strained film's.", "hse06_gap_eV": 1.29, "r2scan_rvv10_gap_without_spin_orbit_coupling_eV": 1.17, "spin_orbit_coupling_included": true, "bare_ionisation_energy_eV": 5.4, "bare_electron_affinity_eV": 4.11}, "fit": "3 cells of CdTe(110) on 6 of SnO(001), with [1-1-2] along [100], in 86.5 Å² and 180 atoms; the film is strained by +0.8% and −5.0% in the plane and +2.5% along its normal", "values": {"valence_offset_eV": -1.04, "conduction_offset_eV": 0.01, "work_of_separation_J_per_m2": 0.2, "shortest_distance_across_A": 3.82, "interface_dipole_eV": -0.01, "alignment": "between types I and II, as the two conduction edges are nearly level"}, "standard_errors": {"valence_offset_eV": 0.2, "conduction_offset_eV": 0.2, "interface_dipole_eV": 0.2}, "definitions": {"valence_offset_eV": "The film's valence edge less the substrate's.", "conduction_offset_eV": "The film's conduction edge less the substrate's.", "work_of_separation_J_per_m2": "The energy to part the interface into two relaxed slabs, with the film still strained.", "shortest_distance_across_A": "The shortest distance between an atom of the substrate and one of the film.", "interface_dipole_eV": "How far joining raises the film's levels against the substrate's, from where a common vacuum level puts them.", "standard_errors": "Rough allowances for tied endings, a field in a slab, charge in r²SCAN's bands or a semimetal's gap on the k-mesh. They aren't statistical, and leave out the method's own error."}, "search": ["the learned potential PET-MAD, with D3's dispersion, relaxed 32 placings, and has a work of separation of 0.20 J/m² for this one", "SnO ends, before relaxing and in one cell of its face, in Sn, O₂ at 1.2 Å, Sn at 2.3 Å", "CdTe ends, before relaxing and in one cell of its face, in CdTe, CdTe at 2.3 Å"], "other_endings": [], "bonding": "shortest distance across 3.82 Å (Te–Sn, the film's atom first); contacts within 1.17 times their covalent radii and 0.7 Å of both atoms' shortest: none", "structure": {"cell_A": [[7.594, 0.0, 0.0], [0.0, 11.392, 0.0], [0.0, 0.0, 60.48]], "symbols": "Sn O O Sn Sn O O Sn Sn O O Sn Sn O O Sn Sn O O Sn Sn O O Sn Sn O O Sn Sn O O Sn Sn O O Sn Sn O O Sn Sn O O Sn Sn O O Sn Sn O O Sn Sn O O Sn Sn O O Sn Sn O O Sn Sn O O Sn Sn O O Sn Sn O O Sn Sn O O Sn Sn O O Sn Sn O O Sn Sn O O Sn Sn O O Sn Sn O O Sn Sn O O Sn Sn O O Sn Sn O O Sn Sn O O Sn Sn O O Sn Cd Te Cd Te Cd Te Cd Te Cd Te Cd Te Cd Te Cd Te Cd Te Cd Te Cd Te Cd Te Cd Te Cd Te Cd Te Cd Te Cd Te Cd Te Cd Te Cd Te Cd Te Cd Te Cd Te Cd Te Cd Te Cd Te Cd Te Cd Te Cd Te Cd Te", "substrate_atoms": 120, "positions_from_the_learned_potential_A": [[7.59, 1.9, 6.95], [7.59, 0.0, 8.11], [1.89, 1.9, 8.11], [1.89, 0.0, 9.26], [0.0, 1.9, 11.85], [0.0, 0.0, 13.0], [1.9, 1.9, 13.0], [1.9, 0.0, 14.16], [0.0, 1.9, 16.62], [0.0, 0.0, 17.77], [1.9, 1.9, 17.77], [1.9, 0.0, 18.93], [0.0, 1.9, 21.39], [0.0, 0.0, 22.55], [1.9, 1.9, 22.55], [1.9, 0.0, 23.7], [7.56, 1.9, 26.34], [7.57, 0.0, 27.47], [1.91, 1.88, 27.39], [1.91, 0.02, 28.61], [7.59, 5.7, 6.95], [7.59, 3.8, 8.11], [1.89, 5.7, 8.11], [1.89, 3.8, 9.26], [0.0, 5.7, 11.85], [0.0, 3.8, 13.0], [1.9, 5.7, 13.0], [1.9, 3.8, 14.16], [0.0, 5.7, 16.62], [0.0, 3.8, 17.77], [1.9, 5.7, 17.77], [1.9, 3.8, 18.93], [0.0, 5.7, 21.39], [0.0, 3.8, 22.55], [1.9, 5.7, 22.55], [1.9, 3.8, 23.7], [0.03, 5.68, 26.32], [7.59, 3.79, 27.5], [1.9, 5.67, 27.52], [1.92, 3.75, 28.64], [7.59, 9.5, 6.95], [7.59, 7.6, 8.11], [1.89, 9.5, 8.11], [1.89, 7.6, 9.26], [0.0, 9.49, 11.85], [0.0, 7.59, 13.0], [1.9, 9.49, 13.0], [1.9, 7.59, 14.16], [0.0, 9.49, 16.62], [0.0, 7.59, 17.77], [1.9, 9.49, 17.77], [1.9, 7.59, 18.93], [0.0, 9.49, 21.39], [0.0, 7.59, 22.55], [1.9, 9.49, 22.55], [1.9, 7.59, 23.7], [0.01, 9.5, 26.3], [0.03, 7.59, 27.41], [1.89, 9.53, 27.45], [1.88, 7.62, 28.62], [3.79, 1.9, 6.95], [3.79, 0.0, 8.11], [5.69, 1.9, 8.11], [5.69, 0.0, 9.26], [3.8, 1.9, 11.85], [3.8, 0.0, 13.0], [5.7, 1.9, 13.0], [5.7, 0.0, 14.16], [3.8, 1.9, 16.62], [3.8, 0.0, 17.77], [5.7, 1.9, 17.77], [5.7, 0.0, 18.93], [3.8, 1.9, 21.39], [3.8, 0.0, 22.55], [5.7, 1.9, 22.55], [5.7, 0.0, 23.7], [3.83, 1.89, 26.32], [3.82, 11.38, 27.44], [5.69, 1.91, 27.56], [5.69, 11.34, 28.64], [3.79, 5.7, 6.95], [3.79, 3.8, 8.11], [5.69, 5.7, 8.11], [5.69, 3.8, 9.26], [3.8, 5.7, 11.85], [3.8, 3.8, 13.0], [5.7, 5.7, 13.0], [5.7, 3.8, 14.16], [3.8, 5.7, 16.62], [3.8, 3.8, 17.77], [5.7, 5.7, 17.77], [5.7, 3.8, 18.93], [3.8, 5.7, 21.39], [3.8, 3.8, 22.55], [5.7, 5.7, 22.55], [5.7, 3.8, 23.7], [3.77, 5.7, 26.32], [3.81, 3.8, 27.44], [5.7, 5.71, 27.4], [5.68, 3.85, 28.62], [3.79, 9.5, 6.95], [3.79, 7.6, 8.11], [5.69, 9.5, 8.11], [5.69, 7.6, 9.26], [3.8, 9.49, 11.85], [3.8, 7.59, 13.0], [5.7, 9.49, 13.0], [5.7, 7.59, 14.16], [3.8, 9.49, 16.62], [3.8, 7.59, 17.77], [5.7, 9.49, 17.77], [5.7, 7.59, 18.93], [3.8, 9.49, 21.39], [3.8, 7.59, 22.55], [5.7, 9.49, 22.55], [5.7, 7.59, 23.7], [3.8, 9.48, 26.31], [3.77, 7.6, 27.48], [5.7, 9.45, 27.42], [5.72, 7.58, 28.61], [5.12, 8.2, 52.7], [4.96, 5.57, 53.53], [0.9, 8.58, 51.04], [3.53, 9.54, 50.88], [4.75, 8.51, 48.58], [4.84, 5.69, 48.58], [6.02, 4.71, 46.22], [3.57, 9.49, 46.21], [4.75, 8.51, 43.85], [4.84, 5.69, 43.85], [0.96, 8.51, 41.49], [3.57, 9.49, 41.48], [4.75, 8.51, 39.12], [4.84, 5.69, 39.12], [0.96, 8.51, 36.76], [3.57, 9.49, 36.75], [4.72, 8.57, 34.32], [4.78, 5.73, 34.44], [1.33, 8.26, 32.57], [3.74, 9.37, 31.81], [0.06, 0.6, 52.7], [7.49, 9.37, 53.53], [3.43, 0.99, 51.04], [6.07, 1.95, 50.88], [7.29, 0.91, 48.58], [7.37, 9.49, 48.58], [0.96, 8.51, 46.22], [6.11, 1.89, 46.21], [7.29, 0.91, 43.85], [7.37, 9.49, 43.85], [3.49, 0.91, 41.49], [6.11, 1.89, 41.48], [7.29, 0.91, 39.12], [7.37, 9.49, 39.12], [3.49, 0.91, 36.76], [6.11, 1.89, 36.75], [7.27, 0.98, 34.35], [7.35, 9.54, 34.44], [3.86, 0.62, 32.54], [6.28, 1.78, 31.87], [2.59, 4.4, 52.7], [2.43, 1.77, 53.53], [5.96, 4.78, 51.04], [1.0, 5.74, 50.88], [2.22, 4.71, 48.58], [2.31, 1.89, 48.58], [3.49, 0.91, 46.22], [1.04, 5.69, 46.21], [2.22, 4.71, 43.85], [2.31, 1.89, 43.85], [6.02, 4.71, 41.49], [1.04, 5.69, 41.48], [2.22, 4.71, 39.12], [2.31, 1.89, 39.12], [6.02, 4.71, 36.76], [1.04, 5.69, 36.75], [2.15, 4.77, 34.32], [2.31, 1.93, 34.42], [6.3, 4.44, 32.52], [1.11, 5.62, 31.86]], "relaxed_positions_A": [[7.59, 1.9, 6.95], [7.59, 0.0, 8.11], [1.89, 1.9, 8.11], [1.89, 0.0, 9.26], [0.0, 1.9, 11.85], [0.0, 0.0, 13.0], [1.9, 1.9, 13.0], [1.9, 0.0, 14.16], [0.0, 1.9, 16.62], [0.0, 0.0, 17.77], [1.9, 1.9, 17.77], [1.9, 0.0, 18.93], [0.0, 1.9, 21.39], [0.0, 0.0, 22.55], [1.9, 1.9, 22.55], [1.9, 0.0, 23.7], [7.56, 1.89, 26.27], [7.58, -0.0, 27.41], [1.91, 1.87, 27.35], [1.9, 0.0, 28.54], [7.59, 5.7, 6.95], [7.59, 3.8, 8.11], [1.89, 5.7, 8.11], [1.89, 3.8, 9.26], [0.0, 5.7, 11.85], [0.0, 3.8, 13.0], [1.9, 5.7, 13.0], [1.9, 3.8, 14.16], [0.0, 5.7, 16.62], [0.0, 3.8, 17.77], [1.9, 5.7, 17.77], [1.9, 3.8, 18.93], [0.0, 5.7, 21.39], [0.0, 3.8, 22.55], [1.9, 5.7, 22.55], [1.9, 3.8, 23.7], [0.03, 5.68, 26.25], [7.59, 3.78, 27.44], [1.9, 5.67, 27.46], [1.92, 3.75, 28.57], [7.59, 9.5, 6.95], [7.59, 7.6, 8.11], [1.89, 9.5, 8.11], [1.89, 7.6, 9.26], [0.0, 9.49, 11.85], [0.0, 7.59, 13.0], [1.9, 9.49, 13.0], [1.9, 7.59, 14.16], [0.0, 9.49, 16.62], [0.0, 7.59, 17.77], [1.9, 9.49, 17.77], [1.9, 7.59, 18.93], [0.0, 9.49, 21.39], [0.0, 7.59, 22.55], [1.9, 9.49, 22.55], [1.9, 7.59, 23.7], [0.0, 9.49, 26.23], [0.03, 7.58, 27.37], [1.89, 9.52, 27.39], [1.89, 7.61, 28.56], [3.79, 1.9, 6.95], [3.79, 0.0, 8.11], [5.69, 1.9, 8.11], [5.69, 0.0, 9.26], [3.8, 1.9, 11.85], [3.8, 0.0, 13.0], [5.7, 1.9, 13.0], [5.7, 0.0, 14.16], [3.8, 1.9, 16.62], [3.8, 0.0, 17.77], [5.7, 1.9, 17.77], [5.7, 0.0, 18.93], [3.8, 1.9, 21.39], [3.8, 0.0, 22.55], [5.7, 1.9, 22.55], [5.7, 0.0, 23.7], [3.83, 1.88, 26.25], [3.81, 11.37, 27.4], [5.69, 1.9, 27.48], [5.69, 11.34, 28.57], [3.79, 5.7, 6.95], [3.79, 3.8, 8.11], [5.69, 5.7, 8.11], [5.69, 3.8, 9.26], [3.8, 5.7, 11.85], [3.8, 3.8, 13.0], [5.7, 5.7, 13.0], [5.7, 3.8, 14.16], [3.8, 5.7, 16.62], [3.8, 3.8, 17.77], [5.7, 5.7, 17.77], [5.7, 3.8, 18.93], [3.8, 5.7, 21.39], [3.8, 3.8, 22.55], [5.7, 5.7, 22.55], [5.7, 3.8, 23.7], [3.78, 5.7, 26.25], [3.81, 3.79, 27.38], [5.7, 5.71, 27.35], [5.68, 3.83, 28.56], [3.79, 9.5, 6.95], [3.79, 7.6, 8.11], [5.69, 9.5, 8.11], [5.69, 7.6, 9.26], [3.8, 9.49, 11.85], [3.8, 7.59, 13.0], [5.7, 9.49, 13.0], [5.7, 7.59, 14.16], [3.8, 9.49, 16.62], [3.8, 7.59, 17.77], [5.7, 9.49, 17.77], [5.7, 7.59, 18.93], [3.8, 9.49, 21.39], [3.8, 7.59, 22.55], [5.7, 9.49, 22.55], [5.7, 7.59, 23.7], [3.8, 9.48, 26.24], [3.78, 7.59, 27.42], [5.7, 9.45, 27.38], [5.71, 7.58, 28.54], [5.13, 8.2, 52.7], [4.97, 5.58, 53.53], [0.91, 8.59, 51.04], [3.54, 9.54, 50.89], [4.76, 8.51, 48.58], [4.85, 5.7, 48.58], [6.03, 4.72, 46.22], [3.58, 9.49, 46.22], [4.76, 8.51, 43.85], [4.85, 5.7, 43.85], [0.96, 8.51, 41.49], [3.58, 9.49, 41.49], [4.76, 8.51, 39.12], [4.85, 5.7, 39.12], [0.96, 8.51, 36.76], [3.58, 9.49, 36.76], [4.7, 8.58, 34.3], [4.78, 5.75, 34.45], [1.32, 8.29, 32.59], [3.72, 9.39, 31.8], [0.07, 0.61, 52.7], [7.5, 9.37, 53.53], [3.44, 0.99, 51.04], [6.07, 1.95, 50.89], [7.29, 0.92, 48.58], [7.38, 9.49, 48.58], [0.96, 8.51, 46.22], [6.11, 1.9, 46.22], [7.29, 0.92, 43.85], [7.38, 9.49, 43.85], [3.5, 0.92, 41.49], [6.11, 1.9, 41.49], [7.29, 0.92, 39.12], [7.38, 9.49, 39.12], [3.5, 0.92, 36.76], [6.11, 1.9, 36.76], [7.26, 0.99, 34.34], [7.33, 9.55, 34.46], [3.86, 0.64, 32.54], [6.28, 1.81, 31.86], [2.6, 4.4, 52.7], [2.44, 1.78, 53.53], [5.97, 4.79, 51.04], [1.01, 5.75, 50.89], [2.23, 4.72, 48.58], [2.32, 1.9, 48.58], [3.5, 0.92, 46.22], [1.05, 5.7, 46.22], [2.23, 4.72, 43.85], [2.32, 1.9, 43.85], [6.03, 4.72, 41.49], [1.05, 5.7, 41.49], [2.23, 4.72, 39.12], [2.32, 1.9, 39.12], [6.03, 4.72, 36.76], [1.05, 5.7, 36.76], [2.14, 4.77, 34.3], [2.31, 1.94, 34.43], [6.32, 4.47, 32.55], [1.12, 5.65, 31.85]], "largest_force_eV_per_A": 0.039}, "notes_on_the_results": {"warnings": ["r²SCAN all but closes SnO's gap, so its edges are less sure.", "In r²SCAN's narrower gaps the two crystals' bands overlap, so charge that passes between them may make the offsets too small."]}, "run_times": ["structure search with the learned potential PET-MAD and D3 (180 atoms): 368 s on 16 vCPUs (AMD EPYC).", "r²SCAN+rVV10 potentials and edges of a bulk crystal in our DFT code, 2 runs (2 to 4 atoms): 4 to 7 s each on 16 vCPUs (AMD EPYC, Intel Xeon).", "HSE06 band edges of a bulk crystal in our DFT code, 2 runs (2 to 4 atoms): 8 to 9 s each on 16 vCPUs (AMD EPYC).", "r²SCAN+rVV10 relaxation of a slab in our DFT code, 3 runs (60 to 180 atoms): 49 to 573 s each on 16 vCPUs (AMD EPYC, Intel Xeon).", "r²SCAN+rVV10 single point of a slab in our DFT code, 3 runs (60 to 180 atoms): 54 to 471 s each on 16 vCPUs (AMD EPYC)."]}